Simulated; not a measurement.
{"reaction": "HfCl4 + Si2H6 → HfHCl3 + SiH3SiH2Cl", "what": "Exchange of ligands in the gas: Cl on Hf changes places with H on the Si of Si2H6.", "about": "One reaction of two uncharged molecules in the gas. The first is a precursor for atomic layer or chemical vapour deposition, a fragment of one or the product of its earlier exchanges, and the other a co-reactant, etchant, by-product or radical that it may meet. Such reactions run where doses overlap, and are only analogues of those on a surface. The reaction was listed by rule, so the same pair may react faster in another way, and its molecules may never have been made. Each is taken as a monomer, though some, such as BH3 and many of Al's, dimerise. Formulas show which atoms are joined, and no multiple bonds.", "method": {"program": "PySCF 2.15.1, in Gaussian basis sets with density fitting. Elements beyond Kr have scalar-relativistic core potentials, and lighter ones no relativity.", "search": "The learned potential OrbMol-v2 searched each molecule's shapes, conformers and spins. It sought the path from random guesses with the bonds half made, and by drawing the free molecules together, and followed each saddle down on both sides. Isomers of one complex are taken to interconvert freely.", "structures": "The lowest few forms of each molecule and the lowest path's saddles were relaxed in ωB97X-D3(BJ), in def2-TZVP with def2-SVP on C and H. So were that path's intermediates, and the reactants' complex and the deepest one where the potential binds them by over 34 kJ/mol, in one whole spin. That functional also gave the harmonic vibrations (by finite differences), the dipoles, the Mayer bond orders and the Hirshfeld charges, whose free atoms are spherical, spin-restricted Hartree–Fock ones.", "energies": "Single points on those structures in def2-TZVPD, with no counterpoise correction. ωB97M-V is the main method, and each molecule has the spin that is lowest in it. Open shells are unrestricted, and so is a singlet saddle, pair's complex or molecule with a partly filled d shell, where ωB97X-D3(BJ) finds that lower. Those states were tested for stability only in that functional, from which the others start. The d⁰ molecules of Cr, Ru and Os were tested too, unless a doubt says otherwise, but are taken as open shells only where all four functionals prefer that by 8 kJ/mol or more, since exact exchange favours it. Other singlet molecules are restricted and untested. r²SCAN has no exact exchange, and usually puts barriers too low. Spin–orbit coupling is left out, but for the levels of free O, OH and halogen atoms, which are from separate first-order PBE0 runs in our DFT code.", "CCSD(T)": "On restricted Hartree–Fock orbitals with a frozen core, in def2-TZVPP, plus MP2's change on going to def2-QZVPP. It isn't extrapolated to a complete basis. Transition metals' outer s and p shells, and the d shells of Ga to Br and In to I, are correlated in these valence bases with no counterpoise correction, which overbinds their saddles and complexes (by up to 26 kJ/mol, or 39%, in a few tests in MP2).", "thermal_terms": "Ideal gases at 1 bar, of rigid rotors with unscaled harmonic vibrations, each in one conformer. The entropy of modes under about 100 cm⁻¹ is damped by Grimme's formula. All the methods share these terms.", "rates": "Transition-state theory from the free reactants over each saddle, with Eckart's tunnelling. That is in series with their meeting, as hard spheres 5 Å across, and with the products' parting, by detailed balance with such a meeting (or for a single product, with its falling apart at kT/h). They're forward rates, in the limit of high pressure, with any complex in a steady state. An error of 10 kJ/mol changes one eightfold at 300 °C. The shared entropies' error can be tenfold too, and isn't in the spread."}, "known_errors": ["Against measurements on small molecules, ωB97M-V missed three of our five marks. Its reaction enthalpies are off by 7 kJ/mol on average (8%) in 27 cases with no transition metal, which passed, and by 20 (24%) in 14 with one, which missed. Its 16 rates of abstraction are off threefold on average, which passed. Its 12 other rates are off twentyfold, and their changes between like cases by 106%, which missed. The worst are its only two of transition metals: Ti(NMe2)4 with NH3 is ten million times too slow, for no known reason, and Fe(CO)4 with H2, which changes spin, 20,000 times too fast. Its 20 activation energies are off by 7 kJ/mol (42%), which missed. In that order CCSD(T), which lacks that Ti case, is off by 6%, 16%, elevenfold, eightfold and 21%. Four more cases have no calculated rate. Nearly all the rates are of silanes and germanes, and none is of Mo, W, Ru, Rh or Ir, nor of an exchange between centres, a silylation, an addition to an oxo or a transfer of O.", "In 47 random cases with a rate, most of them small, a separate search from other random starts gave one over ten times higher in 1 (2%), by 300,000 times, and over ten times lower in 2.", "DFT refines only the potential's lowest saddle for a stage, unless that fails. "], "molecules": {"HfCl4": {"spin": "singlet", "reacting_bonds": ["Hf–Cl 2.31 Å, order 1.17"], "charges_e": ["Hf +0.66"], "dipole_D": 0.0, "symmetry_number": 12}, "Si2H6": {"spin": "singlet", "reacting_bonds": ["Si–H 1.49 Å, order 0.95"], "charges_e": ["Si +0.20"], "dipole_D": 0.0, "symmetry_number": 6}, "HfHCl3": {"spin": "singlet", "reacting_bonds": ["Hf–H 1.83 Å, order 0.98"], "charges_e": ["Hf +0.66"], "dipole_D": 0.1, "symmetry_number": 3}, "SiH3SiH2Cl": {"spin": "singlet", "reacting_bonds": ["Si–Cl 2.06 Å, order 1.11"], "charges_e": ["Si +0.25"], "dipole_D": 1.44, "symmetry_number": 1}}, "reaction_enthalpy_at_298_K_kJ_mol": {"ωB97M-V": 109.1, "PW6B95-D3(BJ)": 114.4, "PBE0-D3(BJ)": 113.9, "r²SCAN-D4": 119.2, "CCSD(T)": 116.8, "range": "10.1 kJ/mol, 9% of their mean size", "signs": "agree"}, "of_which_zero_point_kJ_mol": -1.2, "reaction_entropy_at_298_K_J_mol_K": 29.2, "ωB97M-V_reaction_free_energy_at_1_bar_kJ_mol": {"100 °C": 98.2, "200 °C": 95.2, "300 °C": 92.2, "400 °C": 89.2}, "paths": [{"whole_spin": "singlet", "tries": 192, "path": "The lowest found. A lower one may exist.", "stages": [{"saddle_between": "the reactants' complex and the products' complex, by descents in DFT", "imaginary_mode_cm-1": "192i", "enthalpy_over_the_free_reactants_at_298_K_kJ_mol": {"ωB97M-V": 109.6, "PW6B95-D3(BJ)": 99.2, "PBE0-D3(BJ)": 101.5, "r²SCAN-D4": 110.9, "CCSD(T)": 113.4, "range": "14.2 kJ/mol, 13% of their mean size", "signs": "agree"}, "of_which_zero_point_kJ_mol": 6.9, "entropy_at_298_K_J_mol_K": -163.4, "parting": ["Hf–Cl 2.57 Å, order 0.52", "Si–H 1.73 Å, order 0.42"], "forming": ["Hf–H 1.93 Å, order 0.47", "Si–Cl 2.27 Å, order 0.73"], "other_bonds_between_the_two": ["Hf–Si 3.18 Å, order 0.18", "Hf–H 2.33 Å, order 0.15"], "charge_on_the_first_reactants_atoms_e": -0.06, "structure_Å": "Hf 0.00 0.00 0.00; Cl -0.62 2.23 0.37; Cl -2.23 -0.47 -1.18; Cl 1.58 -0.49 1.65; Cl 1.26 -0.07 -1.94; Si -2.20 -2.29 0.18; H -1.60 -3.64 0.00; H -0.52 -1.86 0.13; H -3.63 -2.50 -0.21; Si -2.05 -1.29 2.26; H -1.32 -0.01 1.92; H -1.20 -2.03 3.21; H -3.33 -0.85 2.87"}], "lowest_complexes_found": [{"what": "the products' complex", "enthalpy_over_the_free_reactants_at_298_K_kJ_mol": {"ωB97M-V": 84.5, "PW6B95-D3(BJ)": 80.3, "PBE0-D3(BJ)": 83.9, "r²SCAN-D4": 95.9, "range": "15.6 kJ/mol, 18% of their mean size", "signs": "agree"}, "entropy_at_298_K_J_mol_K": -154.2, "parting": ["Hf–Cl 2.75 Å, order 0.33", "Si–H 2.42 Å, order 0.07"], "forming": ["Hf–H 1.87 Å, order 0.77", "Si–Cl 2.12 Å, order 0.94"], "other_bonds_between_the_two": ["Hf–Si 3.22 Å, order 0.18", "Hf–H 2.25 Å, order 0.17"], "charge_on_the_first_reactants_atoms_e": -0.09}]}], "rates": {"°C": [100, 200, 300, 400], "log10_rate_constant_cm3_per_molecule_and_s": {"ωB97M-V": [-30.3, -27.0, -24.7, -23.2], "PW6B95-D3(BJ)": [-28.9, -25.8, -23.8, -22.4], "PBE0-D3(BJ)": [-29.2, -26.1, -24.0, -22.5], "r²SCAN-D4": [-30.5, -27.1, -24.9, -23.3], "CCSD(T)": [-30.9, -27.4, -25.1, -23.5], "range": [2.0, 1.6, 1.3, 1.1]}, "ωB97M-V_log10_chance_per_collision": [-20.8, -17.5, -15.3, -13.8], "ωB97M-V_limited_at_300_°C_by": "a saddle", "ωB97M-V_tunnelling_factor_at_the_highest_saddle": [1.0, 1.0, 1.0, 1.0]}, "run_times": ["search over shapes, conformers and spins, with the learned potential OrbMol-v2, 4 runs (5 to 8 atoms): 12 to 17 s each on 4 vCPUs (AMD EPYC, Intel Xeon).", "ωB97X-D3(BJ) relaxations and vibrations, and single points in four functionals, in PySCF, 2 runs (5 atoms): 129 to 181 s each on 8 vCPUs (AMD EPYC).", "ωB97X-D3(BJ) relaxations and vibrations, and single points in four functionals, in PySCF, 2 runs (8 atoms): 60 to 114 s each on 4 vCPUs (AMD EPYC, Intel Xeon).", "search for a reaction's path, with the learned potential OrbMol-v2, 2 runs (13 atoms): 238 to 305 s each on 16 vCPUs (AMD EPYC, Intel Xeon).", "ωB97X-D3(BJ) saddle search and vibrations, and single points in four functionals, in PySCF (13 atoms): 2,394 s on 8 vCPUs (AMD EPYC).", "ωB97X-D3(BJ) relaxation of a complex, its vibrations, and single points in four functionals, in PySCF (13 atoms): 1,409 s on 8 vCPUs (AMD EPYC).", "CCSD(T) in a triple-zeta basis, and MP2 in that and a quadruple-zeta one, in PySCF (13 atoms): 2,489 s on 16 vCPUs (AMD EPYC).", "CCSD(T) in a triple-zeta basis, and MP2 in that and a quadruple-zeta one, in PySCF, 2 runs (5 atoms): 132 to 256 s each on 8 vCPUs (AMD EPYC).", "CCSD(T) in a triple-zeta basis, and MP2 in that and a quadruple-zeta one, in PySCF, 2 runs (8 atoms): 59 to 179 s each on 4 vCPUs (AMD EPYC)."]}